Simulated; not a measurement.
{"material": "Pmn2₁ Ag₃PS₄(010) on Pmn2₁ Cu₂CdSiS₄(010)", "family": "junctions of semiconductors and insulators", "design": {"substrate": "Cu2CdSiS4", "film": "Ag3PS4", "fit": 1}, "method": "One abrupt interface between two stoichiometric slabs in vacuum, at 0 K, with the film strained to the substrate. Indices are on the axes of each space group's standard setting. Each crystal was relaxed beforehand in r²SCAN+rVV10 in VASP. The learned potential PET-MAD ranked its faces and endings, and with D3 chose the arrangement, and but for magnetic metals and some other magnets set the film's thinning and inner displacements and each slab's far face, which DFT holds as they are. r²SCAN+rVV10 in our DFT code (PAW, 480 eV, dipole correction) relaxed up to 6 Å on each side of the interface, and the same atoms of each slab alone, for up to three pairs of endings. The values are those of the pair with the highest work of separation less the cost of its two cuts, which is the potential's less what the bare slabs gain in DFT. Band edges are those of the unstrained bulk crystals in HSE06, plus any spin–orbit shift from r²SCAN in VASP, lined up by the atoms' potentials in each slab's middle, and followed to the interface along any field there.", "check_against_measurements": {"summary": "The valence offsets were compared with published measurements on 103 pairs, whatever face was measured, and the conduction offsets on 40, many of them derived from measured gaps. They were 0.91 and 0.93 eV off (root mean square). Half of the valence offsets were within 0.38 eV, but 19 missed by over 1 eV, and the worst by 3.9 eV. Sorted afterwards, those with a face that is said to be made neutral by a partly filled plane, or with a warning of a field, did no better than predicting no change, and those with a gap of over 6 eV were about 1.2 eV off. The work and the dipole are unchecked. About a fifth of the library was added after this comparison: most of its magnets, ordered alloys and semimetals, every crystal of over 24 atoms, and those with Pr, Nd or a noble gas.", "properties": {"valence offset": {"bar": "missed, with a mean error in a change of 0.92 eV, against a bar of 0.35 and 1.76 for predicting no change", "least_change_taken_as_resolved": "0.95 eV"}, "conduction offset": {"bar": "missed, with a mean error in a change of 0.70 eV, against a bar of 0.35 and 1.42 for predicting no change", "least_change_taken_as_resolved": "0.95 eV"}}}, "warnings": ["Nothing tests how far the two crystals would react in time, or whether this interface could be grown. Other faces, endings or oxygen contents can give very different values."], "caution": "Some of these results are doubtful; see the notes after them.", "substrate": {"formula": "Cu2CdSiS4", "space_group": "Pmn2_1", "lattice_lengths_A": [7.579, 6.415, 6.223], "face": "(010)", "cells_in_the_ending": 1, "outer_planes_before_relaxing": "Cu₂S₂, SiS at 0.9 Å, CdS at 1.2 Å", "on_the_relaxed_bare_face": "each element's outermost atom lies at a depth of 0.0 Å for S, 0.7 Å for Cu, 1.0 Å for Si and 1.2 Å for Cd", "hse06_gap_eV": 2.36, "r2scan_rvv10_gap_without_spin_orbit_coupling_eV": 1.44, "spin_orbit_coupling_included": true, "bare_ionisation_energy_eV": 5.95, "bare_electron_affinity_eV": 3.59}, "film": {"formula": "Ag3PS4", "space_group": "Pmn2_1", "lattice_lengths_A": [7.557, 6.855, 6.489], "face": "(010)", "cells_in_the_ending": 1, "outer_planes_before_relaxing": "S₂, Ag₂ at 0.3 Å, PS at 1.0 Å, Ag at 1.4 Å", "on_the_relaxed_bare_face": "each element's outermost atom lies at a depth of 0.0 Å for S, 1.0 Å for Ag and 1.1 Å for P", "note": "The lattice lengths are the unstrained crystal's, and the bare levels the strained film's.", "hse06_gap_eV": 2.3, "r2scan_rvv10_gap_without_spin_orbit_coupling_eV": 1.55, "spin_orbit_coupling_included": true, "bare_ionisation_energy_eV": 6.17, "bare_electron_affinity_eV": 3.88}, "fit": "1 cell of Ag₃PS₄(010) on 1 of Cu₂CdSiS₄(010), with [001] along [001], in 47.2 Å² and 128 atoms; the film is strained by +0.3% and −4.1% in the plane and +2.2% along its normal", "values": {"valence_offset_eV": -0.12, "conduction_offset_eV": -0.18, "work_of_separation_J_per_m2": 0.73, "shortest_distance_across_A": 2.29, "interface_dipole_eV": 0.1, "alignment": "between types I and II, as the two valence edges are nearly level"}, "standard_errors": {}, "definitions": {"valence_offset_eV": "The film's valence edge less the substrate's.", "conduction_offset_eV": "The film's conduction edge less the substrate's.", "work_of_separation_J_per_m2": "The energy to part the interface into two relaxed slabs, with the film still strained.", "shortest_distance_across_A": "The shortest distance between an atom of the substrate and one of the film.", "interface_dipole_eV": "How far joining raises the film's levels against the substrate's, from where a common vacuum level puts them."}, "search": ["the learned potential PET-MAD, with D3's dispersion, relaxed 32 placings, and has a work of separation of 0.71 J/m² for this one", "Cu₂CdSiS₄ ends, before relaxing and in one cell of its face, in Cu₂S₂, SiS at 0.9 Å, CdS at 1.2 Å", "Ag₃PS₄ ends, before relaxing and in one cell of its face, in S₂, Ag₂ at 0.3 Å, PS at 1.0 Å, Ag at 1.4 Å"], "other_endings": [], "bonding": "shortest distance across 2.29 Å (S–Cu, the film's atom first); contacts within 1.17 times their covalent radii and 0.7 Å of both atoms' shortest: S–Cu 4.2 per nm² at 2.29 Å, Ag–S 4.2 per nm² at 2.60 Å", "structure": {"cell_A": [[6.223, 0.0, 0.0], [0.0, 7.579, 0.0], [0.0, 0.0, 67.2]], "symbols": "S S Cu Cu S Si Cd S S Cd Si S Cu Cu S S S S Cu Cu S Si Cd S S Cd Si S Cu Cu S S S S Cu Cu S Si Cd S S Cd Si S Cu Cu S S S S Cu Cu S Si Cd S S Cd Si S Cu Cu S S S S Ag Ag P S Ag S S Ag S P Ag Ag S S S S Ag Ag P S Ag S S Ag S P Ag Ag S S S S Ag Ag P S Ag S S Ag S P Ag Ag S S S S Ag Ag P S Ag S S Ag S P Ag Ag S S", "substrate_atoms": 64, "positions_from_the_learned_potential_A": [[0.82, 1.71, 7.69], [0.82, 5.88, 7.68], [2.9, 1.84, 8.43], [2.9, 5.73, 8.43], [4.14, 7.58, 8.43], [0.07, 0.0, 8.71], [0.12, 3.8, 8.94], [3.76, 3.79, 9.09], [0.58, 0.0, 10.81], [3.13, 0.0, 10.84], [3.16, 3.79, 11.15], [1.02, 3.79, 11.32], [0.01, 1.86, 12.0], [0.01, 5.73, 12.0], [3.96, 2.07, 12.13], [3.96, 5.52, 12.13], [0.84, 1.7, 14.15], [0.84, 5.88, 14.15], [3.11, 1.91, 14.26], [3.11, 5.67, 14.26], [4.13, 0.0, 14.99], [0.04, 0.0, 15.18], [0.02, 3.79, 15.37], [3.71, 3.79, 15.44], [0.59, 0.0, 17.25], [3.13, 0.0, 17.32], [3.15, 3.79, 17.51], [1.02, 3.79, 17.69], [6.22, 1.88, 18.42], [6.22, 5.7, 18.42], [3.95, 2.09, 18.53], [3.95, 5.49, 18.53], [0.84, 1.7, 20.57], [0.84, 5.88, 20.57], [3.11, 1.91, 20.68], [3.11, 5.67, 20.68], [4.13, 0.0, 21.41], [0.04, 0.0, 21.59], [0.02, 3.79, 21.78], [3.71, 3.79, 21.85], [0.59, 0.0, 23.66], [3.13, 0.0, 23.73], [3.15, 3.79, 23.92], [1.02, 3.79, 24.11], [6.22, 1.88, 24.84], [6.22, 5.7, 24.84], [3.95, 2.09, 24.95], [3.95, 5.49, 24.95], [0.84, 1.71, 26.97], [0.84, 5.88, 26.97], [3.11, 1.91, 27.09], [3.12, 5.67, 27.09], [4.13, 0.0, 27.82], [0.04, 0.0, 27.99], [0.04, 3.79, 28.21], [3.72, 3.79, 28.23], [0.62, 0.01, 30.04], [3.16, 0.01, 30.17], [3.19, 3.8, 30.31], [1.05, 3.8, 30.53], [0.02, 1.88, 31.2], [0.02, 5.71, 31.2], [3.99, 2.11, 31.33], [3.99, 5.49, 31.33], [3.93, 5.48, 59.51], [3.94, 2.15, 59.52], [6.1, 5.92, 58.48], [6.1, 1.7, 58.49], [3.38, 3.81, 58.44], [1.34, 3.81, 58.32], [3.74, 0.03, 58.05], [1.2, 0.02, 57.29], [4.32, 3.81, 56.57], [0.74, 3.8, 55.85], [4.42, 0.02, 55.56], [0.24, 0.02, 55.46], [3.28, 5.33, 54.87], [3.28, 2.3, 54.87], [0.85, 5.93, 54.43], [0.85, 1.69, 54.42], [3.96, 5.48, 52.34], [3.96, 2.14, 52.34], [0.15, 6.04, 51.94], [0.14, 1.58, 51.95], [3.37, 3.81, 51.28], [1.33, 3.81, 51.21], [3.73, 0.02, 50.97], [1.17, 0.02, 50.31], [4.29, 3.81, 49.45], [0.62, 3.81, 48.78], [4.45, 0.02, 48.55], [0.26, 0.02, 48.48], [3.26, 5.37, 47.81], [3.25, 2.25, 47.81], [0.85, 5.93, 47.42], [0.85, 1.69, 47.42], [3.96, 5.48, 45.33], [3.96, 2.14, 45.33], [0.15, 6.04, 44.94], [0.14, 1.58, 44.94], [3.37, 3.81, 44.28], [1.33, 3.81, 44.2], [3.73, 0.02, 43.97], [1.17, 0.02, 43.31], [4.29, 3.81, 42.44], [0.62, 3.81, 41.78], [4.45, 0.02, 41.54], [0.26, 0.02, 41.47], [3.26, 5.37, 40.81], [3.25, 2.25, 40.81], [0.85, 5.93, 40.41], [0.85, 1.69, 40.41], [3.96, 5.48, 38.33], [3.96, 2.14, 38.33], [0.17, 6.08, 37.9], [0.17, 1.55, 37.89], [3.37, 3.81, 37.26], [1.33, 3.81, 37.18], [3.85, 0.02, 36.99], [1.21, 0.02, 36.21], [4.33, 3.81, 35.44], [0.74, 3.81, 34.73], [4.39, 0.02, 34.53], [0.2, 0.02, 34.41], [3.21, 5.34, 33.83], [3.21, 2.28, 33.83], [0.81, 5.93, 33.33], [0.81, 1.69, 33.33]], "relaxed_positions_A": [[0.82, 1.71, 7.69], [0.82, 5.88, 7.68], [2.9, 1.84, 8.43], [2.9, 5.73, 8.43], [4.14, 7.58, 8.43], [0.07, 0.0, 8.71], [0.12, 3.8, 8.94], [3.76, 3.79, 9.09], [0.58, 0.0, 10.81], [3.13, 0.0, 10.84], [3.16, 3.79, 11.15], [1.02, 3.79, 11.32], [0.01, 1.86, 12.0], [0.01, 5.73, 12.0], [3.96, 2.07, 12.13], [3.96, 5.52, 12.13], [0.84, 1.7, 14.15], [0.84, 5.88, 14.15], [3.11, 1.91, 14.26], [3.11, 5.67, 14.26], [4.13, 0.0, 14.99], [0.04, 0.0, 15.18], [0.02, 3.79, 15.37], [3.71, 3.79, 15.44], [0.59, 0.0, 17.25], [3.13, 0.0, 17.32], [3.15, 3.79, 17.51], [1.02, 3.79, 17.69], [6.22, 1.88, 18.42], [6.22, 5.7, 18.42], [3.95, 2.09, 18.53], [3.95, 5.49, 18.53], [0.84, 1.7, 20.57], [0.84, 5.88, 20.57], [3.11, 1.91, 20.68], [3.11, 5.67, 20.68], [4.13, 0.0, 21.41], [0.04, 0.0, 21.59], [0.02, 3.79, 21.78], [3.71, 3.79, 21.85], [0.59, 0.0, 23.66], [3.13, 0.0, 23.73], [3.15, 3.79, 23.92], [1.02, 3.79, 24.11], [6.22, 1.88, 24.84], [6.22, 5.7, 24.84], [3.95, 2.09, 24.95], [3.95, 5.49, 24.95], [0.85, 1.71, 26.97], [0.85, 5.88, 26.97], [3.12, 1.91, 27.09], [3.11, 5.68, 27.09], [4.14, 0.0, 27.84], [0.05, 0.0, 27.99], [0.03, 3.79, 28.2], [3.72, 3.79, 28.24], [0.63, 0.01, 30.05], [3.16, 0.01, 30.18], [3.19, 3.8, 30.32], [1.05, 3.8, 30.53], [0.02, 1.88, 31.2], [0.02, 5.72, 31.2], [3.99, 2.11, 31.34], [3.99, 5.49, 31.34], [3.93, 5.48, 59.52], [3.93, 2.15, 59.52], [6.1, 5.92, 58.48], [6.1, 1.7, 58.49], [3.38, 3.81, 58.45], [1.34, 3.81, 58.33], [3.74, 0.02, 58.06], [1.2, 0.02, 57.3], [4.31, 3.81, 56.58], [0.74, 3.8, 55.86], [4.42, 0.02, 55.57], [0.24, 0.02, 55.47], [3.27, 5.33, 54.88], [3.28, 2.29, 54.88], [0.84, 5.93, 54.43], [0.85, 1.68, 54.43], [3.96, 5.47, 52.35], [3.96, 2.14, 52.35], [0.14, 6.04, 51.95], [0.14, 1.58, 51.96], [3.37, 3.81, 51.29], [1.33, 3.81, 51.22], [3.72, 0.02, 50.98], [1.17, 0.02, 50.32], [4.28, 3.81, 49.45], [0.61, 3.81, 48.79], [4.44, 0.02, 48.55], [0.25, 0.02, 48.48], [3.25, 5.37, 47.82], [3.25, 2.25, 47.82], [0.84, 5.93, 47.43], [0.85, 1.68, 47.42], [3.96, 5.47, 45.34], [3.96, 2.14, 45.34], [0.14, 6.04, 44.95], [0.14, 1.58, 44.95], [3.37, 3.81, 44.28], [1.33, 3.81, 44.21], [3.72, 0.02, 43.97], [1.17, 0.02, 43.32], [4.28, 3.81, 42.45], [0.61, 3.81, 41.78], [4.44, 0.02, 41.55], [0.25, 0.02, 41.48], [3.25, 5.37, 40.81], [3.25, 2.25, 40.81], [0.84, 5.93, 40.42], [0.85, 1.68, 40.42], [3.96, 5.47, 38.34], [3.96, 2.14, 38.33], [0.18, 6.06, 37.91], [0.17, 1.56, 37.91], [3.36, 3.81, 37.27], [1.32, 3.81, 37.18], [3.83, 0.02, 37.02], [1.2, 0.02, 36.23], [4.31, 3.81, 35.45], [0.71, 3.8, 34.71], [4.39, 0.01, 34.56], [0.2, 0.02, 34.43], [3.22, 5.35, 33.82], [3.22, 2.26, 33.83], [0.8, 5.92, 33.35], [0.8, 1.69, 33.35]], "largest_force_eV_per_A": 0.023}, "notes_on_the_results": {"warnings": ["In the joined cell, through much of the slab of Ag₃PS₄, some distances between neighbours have changed by about 0.3 Å beyond any strain, so it may no longer have the structure that is named."]}, "run_times": ["structure search with the learned potential PET-MAD and D3 (128 atoms): 324 s on 16 vCPUs (AMD EPYC).", "r²SCAN+rVV10 potentials and edges of a bulk crystal in our DFT code, 2 runs (16 atoms): 8 to 18 s each on 16 vCPUs (AMD EPYC, Intel Xeon).", "HSE06 band edges of a bulk crystal in our DFT code, 2 runs (16 atoms): 8 to 22 s each on 16 vCPUs (AMD EPYC).", "r²SCAN+rVV10 relaxation of a slab in our DFT code, 3 runs (64 to 128 atoms): 52 to 295 s each on 16 vCPUs (AMD EPYC).", "r²SCAN+rVV10 single point of a slab in our DFT code, 3 runs (64 to 128 atoms): 58 to 252 s each on 16 vCPUs (AMD EPYC)."]}